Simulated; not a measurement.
{"material": "P-3m1 PdTe₂(0001) on P-1 HfZrO₄(101) [baddeleyite (-101)]", "family": "metals on semiconductors and insulators", "design": {"substrate": "HfZrO4", "film": "PdTe2", "fit": 1}, "method": "One abrupt interface between two stoichiometric slabs in vacuum, at 0 K, with the film strained to the substrate. Indices are on the axes of each space group's standard setting. Each crystal was relaxed beforehand in r²SCAN+rVV10 in VASP. The learned potential PET-MAD ranked its faces and endings, and with D3 chose the arrangement, and but for magnetic metals and some other magnets set the film's thinning and inner displacements and each slab's far face, which DFT holds as they are. r²SCAN+rVV10 in our DFT code (PAW, 480 eV, dipole correction) relaxed up to 6 Å on each side of the interface, and the same atoms of each slab alone, for up to three pairs of endings. The values are those of the pair with the highest work of separation less the cost of its two cuts, which is the potential's less what the bare slabs gain in DFT. Band edges are those of the unstrained bulk crystals in HSE06, plus any spin–orbit shift from r²SCAN in VASP, lined up by the atoms' potentials in each slab's middle, and followed to the interface along any field there.", "check_against_measurements": {"summary": "The barriers were compared with published measurements on 249 pairs, whatever face was measured and with a pair's two barriers related by its measured gap, and were 0.45 eV off for electrons and 0.53 for holes (root mean square), with the largest misses on wide gaps. Their differences between two substrates under one metal beat predicting none, though for electrons only narrowly without the gaps of over 5 eV, but those between two metals on one substrate didn't: they were 0.44 eV off against 0.38, though 70% of those measured at 0.2 eV or more had the right sign. The works were compared with those of 62 pairs, mostly from liquid drops on ceramics or glass and then raised by 28% (the median by which the solid metals' calculated surface energies exceed their liquids' measured surface tensions), and were 0.76 J/m² too high on average, most of all on nitrides, SiC and diamond, and their differences were worse than predicting none (1.04 against 0.54 J/m²). The dipole is unchecked. Where two metals' barriers were calculated to differ by 0.65 eV or more, the measured difference was typically a third of that, so a ranking of metals is the calculation's, and may not hold in real contacts. The 25 electron barriers that were calculated at 0.6 eV or less, with 1.5 eV or more for holes, were 0.5 eV too low on average. About a fifth of the library was added after this comparison: most of its magnets, ordered alloys and semimetals, every crystal of over 24 atoms, and those with Pr, Nd or a noble gas. Eleven electron barriers with those metals, seven of them Cr's, were then 0.77 eV off, or 0.43 without Cr on BN, which was 2.2 eV too low. Three more were stopped unfinished.", "properties": {"electron barrier": {"bar": "missed, with an error in a change of substrate of 0.63 eV, against a bar of 0.40 and 1.31 for predicting no change", "least_change_taken_as_resolved": "0.65 eV"}, "hole barrier": {"bar": "missed, with an error in a change of substrate of 0.80 eV, against a bar of 0.40 and 1.71 for predicting no change", "least_change_taken_as_resolved": "0.8 eV"}}, "failed": {"a barrier's change between two metals on one substrate": "an error of 0.44 eV, against a bar of 0.40 and 0.38 for predicting no change", "work of separation": "an error in a change of 1.04 J/m², against a bar of 0.45 and 0.54 for predicting no change"}}, "known_limit": "Against measurements of liquid metals on crystals with a gap, this method's works of separation did worse than predicting no change. They are those of ideal, clean faces, and can be many times the measured ones, above all on diamond, SiC and nitrides.", "warnings": ["Under this face, HfZrO₄'s ordered cell has planes with unlike shares of Hf and Zr, where a random alloy's are alike. So its bare levels and the values belong to this ordering and ending, and needn't be the alloy's.", "HfZrO₄ is a small ordered cell, which stands for a crystal whose mixed atoms are usually disordered. Its gap and band edges may differ from a random one's by a few tenths of an eV.", "Nothing tests how far the two crystals would react in time, or whether this interface could be grown. Other faces, endings or oxygen contents can give very different values."], "caution": "Some of these results are doubtful; see the notes after them.", "substrate": {"formula": "HfZrO4", "space_group": "P-1", "lattice_lengths_A": [5.118, 5.194, 5.295], "face": "(101)", "cells_in_the_ending": 1, "outer_planes_before_relaxing": "O, HfO at 0.7 Å, HfO at 1.1 Å, O₂ at 1.9 Å (the cut goes through a plane of O₂, and leaves it partly filled, with O)", "on_the_relaxed_bare_face": "each element's outermost atom lies at a depth of 0.0 Å for O, 1.0 Å for Hf and 2.6 Å for Zr", "hse06_gap_eV": 5.37, "r2scan_rvv10_gap_without_spin_orbit_coupling_eV": 4.29, "spin_orbit_coupling_included": true, "bare_ionisation_energy_eV": 7.6, "bare_electron_affinity_eV": 2.23}, "film": {"formula": "PdTe2", "space_group": "P-3m1", "lattice_lengths_A": [4.056, 4.056, 5.169], "face": "(0001)", "cells_in_the_ending": 1, "outer_planes_before_relaxing": "Te, Pd at 1.4 Å, Te at 2.7 Å", "on_the_relaxed_bare_face": "each element's outermost atom lies at a depth of 0.0 Å for Te and 1.5 Å for Pd", "note": "The lattice lengths are the unstrained crystal's, and the bare levels the strained film's.", "bare_work_function_eV": 4.88}, "fit": "8 cells of PdTe₂(0001) on 3 of HfZrO₄(101), with [1-100] along [10-1], in 105.0 Å² and 252 atoms; the film is strained by −4.0% and −4.1% in the plane and +5.5% along its normal", "values": {"electron_barrier_eV": 2.6, "hole_barrier_eV": 2.77, "work_of_separation_J_per_m2": 0.51, "shortest_distance_across_A": 2.21, "interface_dipole_eV": 0.06}, "standard_errors": {}, "definitions": {"electron_barrier_eV": "The substrate's conduction edge less the Fermi level.", "hole_barrier_eV": "The Fermi level less the substrate's valence edge.", "work_of_separation_J_per_m2": "The energy to part the interface into two relaxed slabs, with the film still strained.", "shortest_distance_across_A": "The shortest distance between an atom of the substrate and one of the film.", "interface_dipole_eV": "How far joining raises the film's levels against the substrate's, from where a common vacuum level puts them."}, "search": ["the learned potential PET-MAD, with D3's dispersion, relaxed 32 placings of 2 pairs of endings, and has a work of separation of 0.52 J/m² for this one", "HfZrO₄ ends, before relaxing and in one cell of its face, in O, HfO at 0.7 Å, HfO at 1.1 Å, O₂ at 1.9 Å (the cut goes through a plane of O₂, and leaves it partly filled, with O)", "PdTe₂ ends, before relaxing and in one cell of its face, in Te, Pd at 1.4 Å, Te at 2.7 Å", "HfZrO₄'s indices are on its ordered cell's axes, and its (101) is the (-101) face of its parent baddeleyite"], "other_endings": ["in the same DFT with HfZrO₄ ending in O, ZrO at 0.7 Å, ZrO at 1.1 Å, O₂ at 1.9 Å (the cut goes through a plane of O₂, and leaves it partly filled, with O), which ranks 0.05 J/m² behind: electron barrier 2.91 eV, hole barrier 2.46 eV, dipole −0.13 eV and work of separation 0.47 J/m², with a bare ionisation energy of 7.47 eV for HfZrO₄ and Te–O nearest across (its joined cell's furthest atom, of O, moved 0.47 Å)"], "bonding": "shortest distance across 2.21 Å (Te–O, the film's atom first); contacts within 1.17 times their covalent radii and 0.7 Å of both atoms' shortest: Te–O 1.0 per nm² at 2.21 Å, Te–Hf 5.7 per nm² at 2.97–3.62 Å", "structure": {"cell_A": [[0.001, 6.738, 0.0], [-15.581, 0.0, 0.0], [0.0, 0.0, 50.4]], "symbols": "O Zr O O Zr O O Hf O O Hf O O Zr O O Zr O O Hf O O Hf O O Zr O O Zr O O Hf O O Hf O O Zr O O Zr O O Hf O O Hf O O Zr O O Zr O O Hf O O Hf O O Zr O O Zr O O Hf O O Hf O O Zr O O Zr O O Hf O O Hf O O Zr O O Zr O O Hf O O Hf O O Zr O O Zr O O Hf O O Hf O O Zr O O Zr O O Hf O O Hf O O Zr O O Zr O O Hf O O Hf O O Zr O O Zr O O Hf O O Hf O O Zr O O Zr O O Hf O O Hf O O Zr O O Zr O O Hf O O Hf O O Zr O O Zr O O Hf O O Hf O Te Pd Te Te Pd Te Te Pd Te Te Pd Te Te Pd Te Te Pd Te Te Pd Te Te Pd Te Te Pd Te Te Pd Te Te Pd Te Te Pd Te Te Pd Te Te Pd Te Te Pd Te Te Pd Te Te Pd Te Te Pd Te Te Pd Te Te Pd Te Te Pd Te Te Pd Te Te Pd Te Te Pd Te", "substrate_atoms": 180, "positions_from_the_learned_potential_A": [[-5.54, 0.86, 7.33], [-5.31, 5.8, 8.28], [-6.37, 3.84, 8.26], [-9.09, 4.19, 8.47], [-10.24, 2.32, 8.66], [-9.37, 0.34, 9.32], [-6.83, 6.02, 9.51], [-7.58, 4.04, 9.95], [-6.47, 2.04, 10.16], [-8.98, 2.52, 10.49], [-7.94, 0.57, 10.71], [-8.6, 5.34, 11.23], [-6.02, 4.21, 11.42], [-5.36, 2.32, 12.09], [-6.4, 0.32, 12.24], [-9.06, 0.79, 12.49], [-10.12, 5.52, 12.59], [-9.47, 3.59, 13.26], [-6.88, 2.49, 13.46], [-7.53, 0.53, 14.07], [-6.5, 5.29, 14.22], [-8.99, 5.77, 14.47], [-7.96, 3.79, 14.62], [-8.61, 1.84, 15.23], [-6.02, 0.73, 15.42], [-5.37, 5.52, 16.07], [-6.43, 3.54, 16.21], [-9.08, 4.02, 16.45], [-10.13, 2.03, 16.59], [-9.48, 0.09, 17.23], [-6.9, 5.72, 17.42], [-7.55, 3.77, 18.04], [-6.51, 1.78, 18.18], [-9.0, 2.27, 18.44], [-7.97, 0.28, 18.59], [-8.62, 5.07, 19.2], [-6.03, 3.96, 19.39], [-5.39, 2.02, 20.03], [-6.44, 0.03, 20.17], [-9.09, 0.51, 20.42], [-10.14, 5.27, 20.56], [-9.5, 3.32, 21.2], [-6.91, 2.21, 21.39], [-7.56, 0.27, 22.01], [-6.52, 5.02, 22.15], [-9.02, 5.49, 22.4], [-7.98, 3.5, 22.55], [-8.66, 1.6, 23.15], [-6.11, 0.43, 23.45], [-5.38, 5.25, 23.96], [-6.44, 3.31, 24.14], [-9.05, 3.77, 24.44], [-10.14, 1.76, 24.61], [-9.37, 6.54, 25.05], [-6.65, 5.42, 25.54], [-7.64, 3.46, 25.97], [-6.54, 1.59, 26.12], [-9.0, 1.97, 26.33], [-7.94, 0.01, 26.38], [-8.42, 4.89, 27.18], [-0.35, 0.86, 7.33], [-0.12, 5.8, 8.28], [-1.18, 3.84, 8.26], [-3.9, 4.19, 8.47], [-5.04, 2.32, 8.66], [-4.18, 0.34, 9.32], [-1.63, 6.02, 9.51], [-2.38, 4.04, 9.95], [-1.28, 2.04, 10.16], [-3.78, 2.52, 10.49], [-2.75, 0.57, 10.71], [-3.41, 5.34, 11.23], [-0.83, 4.21, 11.42], [-0.17, 2.32, 12.09], [-1.21, 0.32, 12.24], [-3.87, 0.79, 12.49], [-4.93, 5.52, 12.59], [-4.28, 3.59, 13.26], [-1.69, 2.49, 13.46], [-2.34, 0.53, 14.07], [-1.3, 5.29, 14.22], [-3.8, 5.77, 14.47], [-2.76, 3.79, 14.62], [-3.41, 1.84, 15.23], [-0.83, 0.73, 15.42], [-0.18, 5.52, 16.07], [-1.23, 3.54, 16.21], [-3.88, 4.02, 16.45], [-4.94, 2.03, 16.59], [-4.29, 0.09, 17.23], [-1.7, 5.72, 17.42], [-2.35, 3.77, 18.04], [-1.32, 1.78, 18.18], [-3.81, 2.27, 18.44], [-2.78, 0.28, 18.59], [-3.43, 5.07, 19.2], [-0.84, 3.96, 19.39], [-0.19, 2.02, 20.03], [-1.25, 0.03, 20.17], [-3.9, 0.51, 20.42], [-4.95, 5.27, 20.56], [-4.3, 3.32, 21.2], [-1.72, 2.21, 21.39], [-2.37, 0.28, 22.03], [-1.32, 5.03, 22.17], [-3.82, 5.49, 22.4], [-2.79, 3.5, 22.55], [-3.48, 1.6, 23.15], [-0.91, 0.43, 23.48], [-0.2, 5.25, 24.0], [-1.25, 3.32, 24.16], [-3.87, 3.77, 24.44], [-5.0, 1.77, 24.64], [-4.14, 6.56, 25.03], [-1.48, 5.42, 25.59], [-2.5, 3.48, 25.97], [-1.36, 1.62, 26.14], [-3.83, 1.97, 26.34], [-2.8, 0.03, 26.43], [-3.33, 4.91, 27.16], [-10.73, 0.86, 7.33], [-10.5, 5.8, 8.28], [-11.56, 3.84, 8.26], [-14.28, 4.19, 8.47], [-15.43, 2.32, 8.66], [-14.57, 0.34, 9.32], [-12.02, 6.02, 9.51], [-12.77, 4.04, 9.95], [-11.67, 2.04, 10.16], [-14.17, 2.52, 10.49], [-13.13, 0.57, 10.71], [-13.79, 5.34, 11.23], [-11.22, 4.21, 11.42], [-10.56, 2.32, 12.09], [-11.6, 0.32, 12.24], [-14.26, 0.79, 12.49], [-15.31, 5.52, 12.59], [-14.66, 3.59, 13.26], [-12.08, 2.49, 13.46], [-12.73, 0.53, 14.07], [-11.69, 5.29, 14.22], [-14.18, 5.77, 14.47], [-13.15, 3.79, 14.62], [-13.8, 1.84, 15.23], [-11.21, 0.73, 15.42], [-10.57, 5.52, 16.07], [-11.62, 3.54, 16.21], [-14.27, 4.02, 16.45], [-15.32, 2.03, 16.59], [-14.68, 0.09, 17.23], [-12.09, 5.72, 17.42], [-12.74, 3.77, 18.04], [-11.71, 1.78, 18.18], [-14.2, 2.27, 18.44], [-13.16, 0.28, 18.59], [-13.81, 5.07, 19.2], [-11.23, 3.96, 19.39], [-10.58, 2.02, 20.03], [-11.63, 0.03, 20.17], [-14.28, 0.51, 20.42], [-15.34, 5.27, 20.56], [-14.69, 3.32, 21.2], [-12.1, 2.21, 21.39], [-12.77, 0.28, 22.03], [-11.72, 5.02, 22.15], [-14.22, 5.49, 22.43], [-13.19, 3.48, 22.55], [-13.86, 1.59, 23.19], [-11.28, 0.43, 23.43], [-10.58, 5.25, 23.95], [-11.61, 3.3, 24.13], [-14.25, 3.75, 24.48], [-15.41, 1.75, 24.7], [-14.57, 6.52, 25.16], [-11.92, 5.42, 25.5], [-12.81, 3.41, 25.9], [-11.73, 1.59, 26.08], [-14.16, 1.96, 26.39], [-13.09, 0.05, 26.43], [-13.42, 4.78, 27.34], [-10.22, 1.44, 43.07], [-8.28, 2.56, 41.59], [-8.28, 0.32, 40.15], [-10.22, 1.44, 37.6], [-8.27, 2.56, 36.13], [-8.27, 0.31, 34.66], [-10.23, 1.5, 32.12], [-8.28, 2.62, 30.64], [-8.27, 0.36, 29.3], [-14.12, 1.44, 43.07], [-12.17, 2.56, 41.59], [-12.17, 0.32, 40.15], [-14.12, 1.44, 37.6], [-12.17, 2.56, 36.13], [-12.17, 0.31, 34.66], [-14.08, 1.41, 32.24], [-12.23, 2.63, 30.67], [-12.27, 0.36, 29.31], [-12.17, 4.81, 43.07], [-10.22, 5.93, 41.59], [-10.22, 3.69, 40.15], [-12.17, 4.8, 37.6], [-10.22, 5.93, 36.13], [-10.22, 3.68, 34.66], [-12.16, 4.82, 32.15], [-10.25, 5.94, 30.66], [-10.28, 3.7, 29.19], [-2.43, 1.44, 43.07], [-0.49, 2.56, 41.59], [-0.49, 0.32, 40.15], [-2.43, 1.44, 37.6], [-0.48, 2.56, 36.13], [-0.48, 0.31, 34.66], [-2.54, 1.32, 32.23], [-0.5, 2.43, 30.85], [-0.51, 0.33, 29.19], [-0.49, 4.81, 43.07], [-14.12, 5.93, 41.59], [-14.12, 3.69, 40.15], [-0.48, 4.8, 37.6], [-14.12, 5.93, 36.13], [-14.12, 3.68, 34.66], [-0.48, 4.71, 32.17], [-14.17, 5.9, 30.74], [-14.25, 3.76, 29.17], [-6.33, 1.44, 43.07], [-4.38, 2.56, 41.59], [-4.38, 0.32, 40.15], [-6.33, 1.44, 37.6], [-4.38, 2.56, 36.13], [-4.38, 0.31, 34.66], [-6.34, 1.43, 32.07], [-4.34, 2.52, 30.64], [-4.27, 0.3, 29.19], [-4.38, 4.81, 43.07], [-2.43, 5.93, 41.59], [-2.43, 3.69, 40.15], [-4.38, 4.8, 37.6], [-2.43, 5.93, 36.13], [-2.43, 3.68, 34.66], [-4.39, 4.76, 32.11], [-2.4, 5.86, 30.7], [-2.27, 3.57, 29.27], [-8.28, 4.81, 43.07], [-6.33, 5.93, 41.59], [-6.33, 3.69, 40.15], [-8.27, 4.8, 37.6], [-6.33, 5.93, 36.13], [-6.33, 3.68, 34.66], [-8.27, 4.84, 32.12], [-6.3, 5.89, 30.61], [-6.27, 3.62, 29.15]], "relaxed_positions_A": [[-5.54, 0.86, 7.33], [-5.31, 5.8, 8.28], [-6.37, 3.84, 8.26], [-9.09, 4.19, 8.47], [-10.24, 2.32, 8.66], [-9.37, 0.34, 9.32], [-6.83, 6.02, 9.51], [-7.58, 4.04, 9.95], [-6.47, 2.04, 10.16], [-8.98, 2.52, 10.49], [-7.94, 0.57, 10.71], [-8.6, 5.34, 11.23], [-6.02, 4.21, 11.42], [-5.36, 2.32, 12.09], [-6.4, 0.32, 12.24], [-9.06, 0.79, 12.49], [-10.12, 5.52, 12.59], [-9.47, 3.59, 13.26], [-6.88, 2.49, 13.46], [-7.53, 0.53, 14.07], [-6.5, 5.29, 14.22], [-8.99, 5.77, 14.47], [-7.96, 3.79, 14.62], [-8.61, 1.84, 15.23], [-6.02, 0.73, 15.42], [-5.37, 5.52, 16.07], [-6.43, 3.54, 16.21], [-9.08, 4.02, 16.45], [-10.13, 2.03, 16.59], [-9.48, 0.09, 17.23], [-6.9, 5.72, 17.42], [-7.55, 3.77, 18.04], [-6.51, 1.78, 18.18], [-9.0, 2.27, 18.44], [-7.97, 0.28, 18.59], [-8.62, 5.07, 19.2], [-6.03, 3.96, 19.39], [-5.39, 2.02, 20.03], [-6.44, 0.03, 20.17], [-9.09, 0.51, 20.42], [-10.14, 5.27, 20.56], [-9.5, 3.32, 21.2], [-6.91, 2.21, 21.39], [-7.56, 0.27, 22.02], [-6.52, 5.02, 22.14], [-9.01, 5.49, 22.4], [-7.97, 3.5, 22.55], [-8.66, 1.58, 23.15], [-6.09, 0.44, 23.42], [-5.39, 5.25, 23.96], [-6.44, 3.3, 24.13], [-9.06, 3.76, 24.43], [-10.15, 1.75, 24.61], [-9.4, 6.52, 25.07], [-6.69, 5.43, 25.49], [-7.66, 3.46, 25.96], [-6.55, 1.58, 26.11], [-9.0, 1.96, 26.32], [-7.95, 0.01, 26.39], [-8.38, 4.87, 27.2], [-0.35, 0.86, 7.33], [-0.12, 5.8, 8.28], [-1.18, 3.84, 8.26], [-3.9, 4.19, 8.47], [-5.04, 2.32, 8.66], [-4.18, 0.34, 9.32], [-1.63, 6.02, 9.51], [-2.38, 4.04, 9.95], [-1.28, 2.04, 10.16], [-3.78, 2.52, 10.49], [-2.75, 0.57, 10.71], [-3.41, 5.34, 11.23], [-0.83, 4.21, 11.42], [-0.17, 2.32, 12.09], [-1.21, 0.32, 12.24], [-3.87, 0.79, 12.49], [-4.93, 5.52, 12.59], [-4.28, 3.59, 13.26], [-1.69, 2.49, 13.46], [-2.34, 0.53, 14.07], [-1.3, 5.29, 14.22], [-3.8, 5.77, 14.47], [-2.76, 3.79, 14.62], [-3.41, 1.84, 15.23], [-0.83, 0.73, 15.42], [-0.18, 5.52, 16.07], [-1.23, 3.54, 16.21], [-3.88, 4.02, 16.45], [-4.94, 2.03, 16.59], [-4.29, 0.09, 17.23], [-1.7, 5.72, 17.42], [-2.35, 3.77, 18.04], [-1.32, 1.78, 18.18], [-3.81, 2.27, 18.44], [-2.78, 0.28, 18.59], [-3.43, 5.07, 19.2], [-0.84, 3.96, 19.39], [-0.19, 2.02, 20.03], [-1.25, 0.03, 20.17], [-3.9, 0.51, 20.42], [-4.95, 5.27, 20.56], [-4.3, 3.32, 21.2], [-1.72, 2.21, 21.39], [-2.37, 0.28, 22.04], [-1.32, 5.03, 22.16], [-3.82, 5.49, 22.4], [-2.79, 3.5, 22.55], [-3.47, 1.6, 23.15], [-0.89, 0.44, 23.46], [-0.2, 5.24, 24.0], [-1.25, 3.31, 24.15], [-3.88, 3.76, 24.43], [-5.0, 1.76, 24.64], [-4.16, 6.54, 25.04], [-1.52, 5.44, 25.54], [-2.51, 3.49, 25.97], [-1.36, 1.63, 26.14], [-3.82, 1.97, 26.33], [-2.8, 0.04, 26.43], [-3.31, 4.93, 27.16], [-10.73, 0.86, 7.33], [-10.5, 5.8, 8.28], [-11.56, 3.84, 8.26], [-14.28, 4.19, 8.47], [-15.43, 2.32, 8.66], [-14.57, 0.34, 9.32], [-12.02, 6.02, 9.51], [-12.77, 4.04, 9.95], [-11.67, 2.04, 10.16], [-14.17, 2.52, 10.49], [-13.13, 0.57, 10.71], [-13.79, 5.34, 11.23], [-11.22, 4.21, 11.42], [-10.56, 2.32, 12.09], [-11.6, 0.32, 12.24], [-14.26, 0.79, 12.49], [-15.31, 5.52, 12.59], [-14.66, 3.59, 13.26], [-12.08, 2.49, 13.46], [-12.73, 0.53, 14.07], [-11.69, 5.29, 14.22], [-14.18, 5.77, 14.47], [-13.15, 3.79, 14.62], [-13.8, 1.84, 15.23], [-11.21, 0.73, 15.42], [-10.57, 5.52, 16.07], [-11.62, 3.54, 16.21], [-14.27, 4.02, 16.45], [-15.32, 2.03, 16.59], [-14.68, 0.09, 17.23], [-12.09, 5.72, 17.42], [-12.74, 3.77, 18.04], [-11.71, 1.78, 18.18], [-14.2, 2.27, 18.44], [-13.16, 0.28, 18.59], [-13.81, 5.07, 19.2], [-11.23, 3.96, 19.39], [-10.58, 2.02, 20.03], [-11.63, 0.03, 20.17], [-14.28, 0.51, 20.42], [-15.34, 5.27, 20.56], [-14.69, 3.32, 21.2], [-12.1, 2.21, 21.39], [-12.77, 0.27, 22.03], [-11.72, 5.01, 22.14], [-14.21, 5.49, 22.43], [-13.19, 3.48, 22.55], [-13.85, 1.58, 23.19], [-11.27, 0.43, 23.41], [-10.58, 5.24, 23.95], [-11.61, 3.29, 24.12], [-14.26, 3.74, 24.47], [-15.42, 1.75, 24.7], [-14.6, 6.5, 25.18], [-11.97, 5.41, 25.47], [-12.81, 3.4, 25.89], [-11.74, 1.57, 26.07], [-14.16, 1.95, 26.39], [-13.09, 0.04, 26.43], [-13.37, 4.74, 27.37], [-10.22, 1.44, 43.05], [-8.27, 2.56, 41.58], [-8.27, 0.32, 40.13], [-10.22, 1.43, 37.59], [-8.27, 2.56, 36.12], [-8.27, 0.31, 34.65], [-10.24, 1.5, 32.12], [-8.28, 2.63, 30.67], [-8.25, 0.37, 29.32], [-14.11, 1.44, 43.05], [-12.17, 2.56, 41.58], [-12.17, 0.32, 40.13], [-14.11, 1.43, 37.59], [-12.16, 2.56, 36.12], [-12.16, 0.31, 34.65], [-14.08, 1.43, 32.22], [-12.22, 2.66, 30.66], [-12.24, 0.38, 29.3], [-12.17, 4.81, 43.05], [-10.22, 5.93, 41.58], [-10.22, 3.68, 40.13], [-12.17, 4.8, 37.59], [-10.22, 5.93, 36.12], [-10.22, 3.68, 34.65], [-12.16, 4.83, 32.14], [-10.23, 5.94, 30.67], [-10.26, 3.71, 29.18], [-2.43, 1.44, 43.05], [-0.48, 2.56, 41.58], [-0.48, 0.32, 40.13], [-2.43, 1.43, 37.59], [-0.48, 2.56, 36.12], [-0.48, 0.31, 34.65], [-2.54, 1.35, 32.29], [-0.5, 2.45, 30.86], [-0.52, 0.33, 29.22], [-0.48, 4.81, 43.05], [-14.11, 5.93, 41.58], [-14.11, 3.68, 40.13], [-0.48, 4.8, 37.59], [-14.11, 5.93, 36.12], [-14.11, 3.68, 34.65], [-0.47, 4.73, 32.17], [-14.15, 5.92, 30.73], [-14.24, 3.79, 29.16], [-6.32, 1.44, 43.05], [-4.38, 2.56, 41.58], [-4.38, 0.32, 40.13], [-6.32, 1.43, 37.59], [-4.37, 2.56, 36.12], [-4.37, 0.31, 34.65], [-6.35, 1.46, 32.12], [-4.35, 2.54, 30.72], [-4.29, 0.33, 29.24], [-4.38, 4.81, 43.05], [-2.43, 5.93, 41.58], [-2.43, 3.68, 40.13], [-4.37, 4.8, 37.59], [-2.43, 5.93, 36.12], [-2.43, 3.68, 34.65], [-4.39, 4.78, 32.14], [-2.41, 5.88, 30.73], [-2.28, 3.57, 29.32], [-8.27, 4.81, 43.05], [-6.32, 5.93, 41.58], [-6.32, 3.68, 40.13], [-8.27, 4.8, 37.59], [-6.32, 5.93, 36.12], [-6.32, 3.68, 34.65], [-8.28, 4.84, 32.14], [-6.3, 5.91, 30.66], [-6.26, 3.65, 29.2]], "largest_force_eV_per_A": 0.051}, "notes_on_the_results": {"warnings": ["HfZrO₄'s bare levels, and so the dipole, are those of its partly filled plane, and may be far from a real surface's. So may the line-up, where the crystals hardly bond."]}, "run_times": ["structure search with the learned potential PET-MAD and D3 (252 atoms): 494 s on 16 vCPUs (AMD EPYC).", "r²SCAN+rVV10 potentials and edges of a bulk crystal in our DFT code (12 atoms): 6 s on 16 vCPUs (AMD EPYC).", "HSE06 band edges of a bulk crystal in our DFT code (12 atoms): 9 s on 16 vCPUs (AMD EPYC).", "r²SCAN+rVV10 relaxation of a slab in our DFT code, 5 runs (72 to 252 atoms): 41 to 4,206 s each on 16 vCPUs (AMD EPYC).", "r²SCAN+rVV10 single point of a slab in our DFT code, 2 runs (252 atoms): 582 to 703 s each on 60 vCPUs (Intel Xeon).", "r²SCAN+rVV10 single point of a slab in our DFT code, 3 runs (72 to 180 atoms): 55 to 524 s each on 16 vCPUs (AMD EPYC, Intel Xeon)."]}